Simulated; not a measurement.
{"material": "P6₃mc CdBr₂(0001) [4H polytype] on Ia-3 Mg₃P₂(110)", "family": "junctions of semiconductors and insulators", "design": {"substrate": "Mg3P2", "film": "CdBr2", "fit": 1}, "method": "One abrupt interface between two stoichiometric slabs in vacuum, at 0 K, with the film strained to the substrate. Indices are on the axes of each space group's standard setting. Each crystal was relaxed beforehand in r²SCAN+rVV10 in VASP. The learned potential PET-MAD ranked its faces and endings, and with D3 chose the arrangement, and but for magnetic metals and some other magnets set the film's thinning and inner displacements and each slab's far face, which DFT holds as they are. r²SCAN+rVV10 in our DFT code (PAW, 480 eV, dipole correction) relaxed up to 6 Å on each side of the interface, and the same atoms of each slab alone, for up to three pairs of endings. The values are those of the pair with the highest work of separation less the cost of its two cuts, which is the potential's less what the bare slabs gain in DFT. Band edges are those of the unstrained bulk crystals in HSE06, plus any spin–orbit shift from r²SCAN in VASP, lined up by the atoms' potentials in each slab's middle, and followed to the interface along any field there.", "check_against_measurements": {"summary": "The valence offsets were compared with published measurements on 103 pairs, whatever face was measured, and the conduction offsets on 40, many of them derived from measured gaps. They were 0.91 and 0.93 eV off (root mean square). Half of the valence offsets were within 0.38 eV, but 19 missed by over 1 eV, and the worst by 3.9 eV. Sorted afterwards, those with a face that is said to be made neutral by a partly filled plane, or with a warning of a field, did no better than predicting no change, and those with a gap of over 6 eV were about 1.2 eV off. The work and the dipole are unchecked. About a fifth of the library was added after this comparison: most of its magnets, ordered alloys and semimetals, every crystal of over 24 atoms, and those with Pr, Nd or a noble gas.", "properties": {"valence offset": {"bar": "missed, with a mean error in a change of 0.92 eV, against a bar of 0.35 and 1.76 for predicting no change", "least_change_taken_as_resolved": "0.95 eV"}, "conduction offset": {"bar": "missed, with a mean error in a change of 0.70 eV, against a bar of 0.35 and 1.42 for predicting no change", "least_change_taken_as_resolved": "0.95 eV"}}}, "warnings": ["Only those faces of Mg₃P₂ that have small cells were tried, so it may have one of lower energy.", "Nothing tests how far the two crystals would react in time, or whether this interface could be grown. Other faces, endings or oxygen contents can give very different values."], "substrate": {"formula": "Mg3P2", "space_group": "Ia-3", "lattice_lengths_A": [11.969, 11.969, 11.969], "face": "(110)", "cells_in_the_ending": 1, "outer_planes_before_relaxing": "Mg₃P₃, Mg₃P at 0.5 Å, Mg₄P₃ at 2.3 Å, Mg₂P at 2.5 Å", "on_the_relaxed_bare_face": "each element's outermost atom lies at a depth of 0.0 Å for P and 0.2 Å for Mg", "hse06_gap_eV": 2.23, "r2scan_rvv10_gap_without_spin_orbit_coupling_eV": 1.91, "spin_orbit_coupling_included": false, "bare_ionisation_energy_eV": 5.44, "bare_electron_affinity_eV": 3.21}, "film": {"formula": "CdBr2", "space_group": "P6_3mc", "lattice_lengths_A": [3.99, 3.99, 12.612], "face": "(0001)", "cells_in_the_ending": 1, "outer_planes_before_relaxing": "Br, Cd at 1.6 Å", "on_the_relaxed_bare_face": "each element's outermost atom lies at a depth of 0.0 Å for Br and 1.6 Å for Cd", "note": "The lattice lengths are the unstrained crystal's, and the bare levels the strained film's.", "hse06_gap_eV": 3.89, "r2scan_rvv10_gap_without_spin_orbit_coupling_eV": 3.42, "spin_orbit_coupling_included": true, "bare_ionisation_energy_eV": 7.81, "bare_electron_affinity_eV": 3.93}, "fit": "15 cells of CdBr₂(0001) on 2 of Mg₃P₂(110), with [4-510] along [1-1-1], in 202.6 Å² and 380 atoms; the film is strained by +0.0% and −2.0% in the plane and +1.5% along its normal", "values": {"valence_offset_eV": -2.73, "conduction_offset_eV": -1.08, "work_of_separation_J_per_m2": 0.2, "shortest_distance_across_A": 3.02, "interface_dipole_eV": -0.36, "alignment": "staggered (type II), with the lower conduction edge in CdBr₂ and the higher valence edge in Mg₃P₂"}, "standard_errors": {"valence_offset_eV": 0.07, "conduction_offset_eV": 0.07, "interface_dipole_eV": 0.03}, "definitions": {"valence_offset_eV": "The film's valence edge less the substrate's.", "conduction_offset_eV": "The film's conduction edge less the substrate's.", "work_of_separation_J_per_m2": "The energy to part the interface into two relaxed slabs, with the film still strained.", "shortest_distance_across_A": "The shortest distance between an atom of the substrate and one of the film.", "interface_dipole_eV": "How far joining raises the film's levels against the substrate's, from where a common vacuum level puts them.", "standard_errors": "Rough allowances for tied endings, a field in a slab, charge in r²SCAN's bands or a semimetal's gap on the k-mesh. They aren't statistical, and leave out the method's own error."}, "search": ["the learned potential PET-MAD, with D3's dispersion, relaxed 32 placings of 2 pairs of endings, and has a work of separation of 0.32 J/m² for this one", "Mg₃P₂ ends, before relaxing and in one cell of its face, in Mg₃P₃, Mg₃P at 0.5 Å, Mg₄P₃ at 2.3 Å, Mg₂P at 2.5 Å", "CdBr₂ ends, before relaxing and in one cell of its face, in Br, Cd at 1.6 Å", "this CdBr₂ is the 4H polytype, with four planes of anions to a repeat"], "other_endings": ["in the same DFT with Mg₃P₂ ending in Mg₄P₃, Mg₂P at 0.4 Å, Mg₃P₃ at 2.2 Å, Mg₃P at 2.5 Å, which ranks 0.01 J/m² behind: valence offset −2.59 eV, conduction offset −0.93 eV, dipole −0.31 eV and work of separation 0.20 J/m², with a bare ionisation energy of 5.54 eV for Mg₃P₂ and Br–Mg nearest across (its joined cell's furthest atom, of Mg, moved 0.48 Å)", "another pair of endings ties with the first, in this ranking or in the potential's alone, so its values could have come first"], "bonding": "shortest distance across 3.02 Å (Br–Mg, the film's atom first); contacts within 1.17 times their covalent radii and 0.7 Å of both atoms' shortest: Br–Mg 0.5 per nm² at 3.02 Å", "structure": {"cell_A": [[10.365, 0.0, 0.0], [3.455, 19.544, 0.0], [0.0, 0.0, 57.6]], "symbols": "P Mg Mg Mg P P Mg Mg Mg P Mg Mg P Mg P P Mg P Mg Mg P Mg Mg Mg P P Mg Mg Mg P Mg Mg P Mg P P Mg P Mg Mg P Mg Mg Mg P P Mg Mg Mg P Mg Mg P Mg P P Mg P Mg Mg P Mg Mg Mg P P Mg Mg Mg P Mg Mg P Mg P P Mg P Mg Mg P Mg Mg Mg P P Mg Mg Mg P Mg Mg P Mg P P Mg P Mg Mg P Mg Mg Mg P P Mg Mg Mg P Mg Mg P Mg P P Mg P Mg Mg P Mg Mg Mg P P Mg Mg Mg P Mg Mg P Mg P P Mg P Mg Mg P Mg Mg Mg P P Mg Mg Mg P Mg Mg P Mg P P Mg P Mg Mg P Mg Mg Mg P P Mg Mg Mg P Mg Mg P Mg P P Mg P Mg Mg P Mg Mg Mg P P Mg Mg Mg P Mg Mg P Mg P P Mg P Mg Mg Br Cd Br Br Cd Br Br Cd Br Br Cd Br Br Cd Br Br Cd Br Br Cd Br Br Cd Br Br Cd Br Br Cd Br Br Cd Br Br Cd Br Br Cd Br Br Cd Br Br Cd Br Br Cd Br Br Cd Br Br Cd Br Br Cd Br Br Cd Br Br Cd Br Br Cd Br Br Cd Br Br Cd Br Br Cd Br Br Cd Br Br Cd Br Br Cd Br Br Cd Br Br Cd Br Br Cd Br Br Cd Br Br Cd Br Br Cd Br Br Cd Br Br Cd Br Br Cd Br Br Cd Br Br Cd Br Br Cd Br Br Cd Br Br Cd Br Br Cd Br Br Cd Br Br Cd Br Br Cd Br Br Cd Br Br Cd Br Br Cd Br Br Cd Br Br Cd Br Br Cd Br Br Cd Br Br Cd Br Br Cd Br Br Cd Br Br Cd Br Br Cd Br Br Cd Br Br Cd Br", "substrate_atoms": 200, "positions_from_the_learned_potential_A": [[1.97, 6.04, 6.5], [6.28, 9.11, 6.89], [5.91, 1.08, 6.79], [4.4, 5.84, 6.89], [4.92, 3.38, 6.77], [8.54, 8.32, 6.69], [7.32, 3.67, 7.25], [2.37, 3.72, 7.15], [9.98, 6.37, 7.03], [8.39, 1.4, 6.92], [9.5, 9.65, 8.53], [2.41, 7.29, 8.64], [5.07, 7.51, 8.64], [9.74, 2.53, 8.81], [8.75, 4.9, 8.86], [8.59, 19.52, 8.9], [7.6, 7.21, 8.84], [1.86, 2.28, 9.11], [4.47, 2.45, 9.15], [7.69, 0.14, 9.15], [8.79, 8.42, 10.82], [7.55, 3.7, 10.87], [4.53, 6.31, 10.84], [9.77, 6.02, 10.95], [1.91, 6.34, 11.01], [8.79, 1.45, 11.01], [2.39, 3.88, 11.1], [11.29, 8.78, 11.15], [0.95, 0.95, 11.16], [5.03, 3.8, 11.2], [4.42, 9.77, 12.84], [7.74, 7.52, 12.89], [8.47, 5.0, 12.91], [4.28, 2.16, 13.06], [5.18, 7.33, 13.11], [1.73, 2.44, 13.11], [9.54, 2.73, 13.17], [1.89, 9.66, 13.31], [2.63, 7.14, 13.33], [5.94, 4.89, 13.39], [8.8, 1.11, 15.03], [2.49, 3.9, 15.09], [9.4, 5.87, 15.09], [1.06, 1.01, 15.14], [8.47, 8.32, 15.23], [5.02, 3.43, 15.23], [10.97, 8.66, 15.31], [5.85, 8.37, 15.37], [6.3, 1.2, 15.37], [1.56, 6.22, 15.43], [6.08, 4.79, 17.07], [9.31, 2.41, 17.12], [1.56, 2.56, 17.14], [2.85, 7.46, 17.29], [5.18, -0.0, 17.34], [8.64, 4.89, 17.34], [4.06, 2.31, 17.4], [5.35, 7.21, 17.54], [7.97, 7.36, 17.57], [11.19, 4.98, 17.62], [5.35, 3.55, 19.26], [10.97, 8.57, 19.32], [1.06, 1.4, 19.32], [6.3, 1.11, 19.38], [8.8, 1.45, 19.46], [1.89, 6.34, 19.46], [5.85, 8.76, 19.54], [7.88, 3.9, 19.6], [4.42, 5.87, 19.6], [8.47, 8.67, 19.66], [0.94, 4.88, 21.27], [4.31, 2.64, 21.37], [5.02, 0.12, 21.37], [7.72, 7.02, 21.52], [1.75, 2.45, 21.52], [5.18, 7.35, 21.54], [2.62, 7.63, 21.62], [8.8, 4.76, 21.73], [9.56, 2.26, 21.82], [5.93, 19.54, 21.85], [1.88, 5.98, 23.42], [5.87, 8.78, 23.6], [6.03, 1.06, 23.53], [4.5, 5.92, 23.57], [5.09, 3.49, 23.69], [8.39, 8.27, 23.72], [7.58, 3.83, 23.84], [2.47, 3.48, 23.79], [9.75, 6.09, 23.86], [8.58, 1.39, 24.02], [9.53, 9.83, 25.24], [2.38, 7.41, 25.36], [4.9, 7.42, 25.59], [10.04, 2.88, 25.59], [8.72, 4.92, 25.78], [12.03, 9.75, 25.69], [7.24, 6.77, 25.74], [2.01, 2.37, 25.93], [4.49, 2.49, 26.02], [7.72, 0.04, 26.05], [8.88, 15.81, 6.5], [13.19, 18.89, 6.89], [2.46, 10.85, 6.79], [11.31, 15.61, 6.89], [11.83, 13.15, 6.77], [5.09, 18.09, 6.69], [3.87, 13.44, 7.25], [9.28, 13.49, 7.15], [6.53, 16.14, 7.03], [4.93, 11.17, 6.92], [6.05, 19.42, 8.53], [9.32, 17.06, 8.64], [11.98, 17.28, 8.64], [6.29, 12.3, 8.81], [5.3, 14.67, 8.86], [12.05, 9.75, 8.9], [4.15, 16.98, 8.84], [8.77, 12.06, 9.11], [11.38, 12.22, 9.15], [4.23, 9.91, 9.15], [5.34, 18.2, 10.82], [4.09, 13.47, 10.87], [11.44, 16.08, 10.84], [6.32, 15.8, 10.95], [8.82, 16.12, 11.01], [5.33, 11.22, 11.01], [9.3, 13.65, 11.1], [7.84, 18.55, 11.15], [7.86, 10.72, 11.16], [11.94, 13.57, 11.2], [11.33, 19.54, 12.84], [4.28, 17.29, 12.89], [5.02, 14.77, 12.91], [11.19, 11.93, 13.06], [12.09, 17.1, 13.11], [8.64, 12.22, 13.11], [6.08, 12.5, 13.17], [8.8, 19.43, 13.31], [9.54, 16.91, 13.33], [12.85, 14.66, 13.39], [5.35, 10.88, 15.03], [9.4, 13.68, 15.09], [5.94, 15.64, 15.09], [7.97, 10.79, 15.14], [5.02, 18.09, 15.23], [11.93, 13.21, 15.23], [7.52, 18.43, 15.31], [12.76, 18.15, 15.37], [2.85, 10.98, 15.37], [8.47, 16.0, 15.43], [2.63, 14.56, 17.07], [5.85, 12.18, 17.12], [8.47, 12.33, 17.14], [9.76, 17.23, 17.29], [1.73, 9.77, 17.34], [5.18, 14.66, 17.34], [10.97, 12.09, 17.4], [12.26, 16.99, 17.54], [4.51, 17.13, 17.57], [7.74, 14.75, 17.62], [12.26, 13.32, 19.26], [7.52, 18.34, 19.32], [7.97, 11.17, 19.32], [2.85, 10.88, 19.38], [5.35, 11.22, 19.46], [8.8, 16.11, 19.46], [12.76, 18.53, 19.54], [4.42, 13.68, 19.6], [11.33, 15.64, 19.6], [5.02, 18.44, 19.66], [7.84, 14.66, 21.29], [11.2, 12.41, 21.38], [11.92, 9.9, 21.36], [4.29, 16.8, 21.54], [8.64, 12.22, 21.54], [12.1, 17.11, 21.55], [9.55, 17.4, 21.62], [5.33, 14.52, 21.75], [6.07, 12.02, 21.84], [9.36, 9.76, 21.86], [8.81, 15.76, 23.45], [12.83, 18.57, 23.59], [2.51, 10.8, 23.54], [11.42, 15.68, 23.6], [11.96, 13.23, 23.74], [4.99, 18.07, 23.74], [4.09, 13.6, 23.88], [9.33, 13.24, 23.83], [6.31, 15.85, 23.89], [5.05, 11.14, 24.04], [2.72, 0.12, 25.23], [9.35, 17.27, 25.33], [11.86, 17.22, 25.59], [6.51, 12.62, 25.59], [5.26, 14.69, 25.82], [5.22, 0.06, 25.7], [3.87, 16.62, 25.75], [8.82, 12.07, 25.94], [11.26, 12.16, 26.01], [4.14, 9.75, 26.02], [8.94, 5.99, 51.1], [8.17, 8.16, 49.52], [6.71, 6.42, 47.94], [8.16, 8.19, 44.77], [8.93, 6.02, 43.18], [6.7, 6.46, 41.59], [8.93, 6.01, 38.37], [8.17, 8.18, 36.77], [6.71, 6.44, 35.18], [8.2, 8.21, 32.05], [8.94, 6.07, 30.47], [6.75, 6.56, 28.86], [9.63, 9.9, 51.1], [8.86, 12.07, 49.52], [7.4, 10.33, 47.94], [8.86, 12.1, 44.77], [9.62, 9.93, 43.18], [7.4, 10.37, 41.59], [9.63, 9.92, 38.37], [8.86, 12.09, 36.77], [7.4, 10.35, 35.18], [8.87, 12.09, 32.03], [9.61, 9.96, 30.44], [7.38, 10.39, 28.88], [2.26, 7.3, 51.1], [11.85, 9.46, 49.52], [10.39, 7.72, 47.94], [11.85, 9.49, 44.77], [2.25, 7.32, 43.18], [10.39, 7.76, 41.59], [2.25, 7.32, 38.37], [11.85, 9.49, 36.77], [10.39, 7.75, 35.18], [11.85, 9.52, 31.99], [2.22, 7.36, 30.43], [10.38, 7.83, 28.82], [10.32, 13.81, 51.1], [9.55, 15.98, 49.52], [8.09, 14.24, 47.94], [9.55, 16.01, 44.77], [10.31, 13.84, 43.18], [8.09, 14.27, 41.59], [10.32, 13.83, 38.37], [9.55, 16.0, 36.77], [8.09, 14.26, 35.18], [9.56, 16.05, 32.09], [10.27, 13.91, 30.53], [8.04, 14.34, 28.93], [2.95, 11.21, 51.1], [12.54, 13.37, 49.52], [11.08, 11.63, 47.94], [12.54, 13.4, 44.77], [2.94, 11.23, 43.18], [11.08, 11.67, 41.59], [2.95, 11.23, 38.37], [12.54, 13.4, 36.77], [11.08, 11.65, 35.18], [12.52, 13.47, 32.1], [2.98, 11.33, 30.6], [11.16, 11.8, 28.91], [5.94, 8.6, 51.1], [5.17, 10.77, 49.52], [3.71, 9.02, 47.94], [5.17, 10.79, 44.77], [5.94, 8.63, 43.18], [3.71, 9.06, 41.59], [5.94, 8.62, 38.37], [5.17, 10.79, 36.77], [3.71, 9.05, 35.18], [5.21, 10.84, 32.11], [5.97, 8.7, 30.54], [3.78, 9.21, 28.87], [11.01, 17.72, 51.1], [6.79, 0.34, 49.52], [8.78, 18.14, 47.94], [6.78, 0.37, 44.77], [11.0, 17.75, 43.18], [8.78, 18.18, 41.59], [11.01, 17.74, 38.37], [6.79, 0.37, 36.77], [8.78, 18.17, 35.18], [6.78, 0.44, 31.92], [10.94, 17.75, 30.4], [8.68, 18.15, 28.94], [3.64, 15.12, 51.1], [13.23, 17.28, 49.52], [11.78, 15.54, 47.94], [13.23, 17.31, 44.77], [3.63, 15.14, 43.18], [11.77, 15.58, 41.59], [3.64, 15.14, 38.37], [13.23, 17.3, 36.77], [11.77, 15.56, 35.18], [13.12, 17.37, 32.01], [3.59, 15.16, 30.48], [11.75, 15.57, 28.88], [6.63, 12.51, 51.1], [5.86, 14.68, 49.52], [4.4, 12.93, 47.94], [5.86, 14.7, 44.77], [6.63, 12.53, 43.18], [4.4, 12.97, 41.59], [6.63, 12.53, 38.37], [5.86, 14.7, 36.77], [4.4, 12.96, 35.18], [5.79, 14.73, 32.06], [6.63, 12.58, 30.51], [4.39, 12.98, 28.92], [8.24, 2.09, 51.1], [7.48, 4.25, 49.52], [6.02, 2.51, 47.94], [7.47, 4.28, 44.77], [8.24, 2.11, 43.18], [6.01, 2.55, 41.59], [8.24, 2.11, 38.37], [7.48, 4.27, 36.77], [6.02, 2.53, 35.18], [7.39, 4.3, 31.93], [8.22, 2.18, 30.41], [5.8, 2.66, 28.65], [4.33, 19.02, 51.1], [10.47, 1.65, 49.52], [12.47, 19.45, 47.94], [10.47, 1.67, 44.77], [4.32, 19.05, 43.18], [12.46, 19.49, 41.59], [4.33, 19.04, 38.37], [10.47, 1.67, 36.77], [12.47, 19.47, 35.18], [10.38, 1.69, 32.08], [4.38, 19.06, 30.73], [8.8, 0.12, 28.64], [7.32, 16.42, 51.1], [6.55, 18.59, 49.52], [5.1, 16.84, 47.94], [6.55, 18.61, 44.77], [7.32, 16.44, 43.18], [5.09, 16.88, 41.59], [7.32, 16.44, 38.37], [6.55, 18.61, 36.77], [5.1, 16.87, 35.18], [6.62, 18.59, 32.17], [7.29, 16.43, 30.56], [4.97, 17.01, 28.92], [1.56, 3.39, 51.1], [11.16, 5.56, 49.52], [9.7, 3.81, 47.94], [11.16, 5.58, 44.77], [1.56, 3.41, 43.18], [9.7, 3.85, 41.59], [1.56, 3.41, 38.37], [11.16, 5.58, 36.77], [9.7, 3.84, 35.18], [11.14, 5.64, 32.04], [1.54, 3.45, 30.55], [9.74, 3.87, 28.95], [4.56, 0.78, 51.1], [3.79, 2.95, 49.52], [2.33, 1.21, 47.94], [3.79, 2.98, 44.77], [4.55, 0.81, 43.18], [2.33, 1.25, 41.59], [4.56, 0.8, 38.37], [3.79, 2.97, 36.77], [2.33, 1.23, 35.18], [3.8, 3.04, 32.01], [4.5, 0.83, 30.5], [2.24, 1.17, 29.07], [5.25, 4.69, 51.1], [4.48, 6.86, 49.52], [3.02, 5.11, 47.94], [4.48, 6.88, 44.77], [5.25, 4.72, 43.18], [3.02, 5.15, 41.59], [5.25, 4.71, 38.37], [4.48, 6.88, 36.77], [3.02, 5.14, 35.18], [4.46, 6.93, 31.97], [5.18, 4.8, 30.36], [2.93, 5.24, 28.81]], "relaxed_positions_A": [[1.97, 6.04, 6.5], [6.28, 9.11, 6.89], [5.91, 1.08, 6.79], [4.4, 5.84, 6.89], [4.92, 3.38, 6.77], [8.54, 8.32, 6.69], [7.32, 3.67, 7.25], [2.37, 3.72, 7.15], [9.98, 6.37, 7.03], [8.39, 1.4, 6.92], [9.5, 9.65, 8.53], [2.41, 7.29, 8.64], [5.07, 7.51, 8.64], [9.74, 2.53, 8.81], [8.75, 4.9, 8.86], [8.59, 19.52, 8.9], [7.6, 7.21, 8.84], [1.86, 2.28, 9.11], [4.47, 2.45, 9.15], [7.69, 0.14, 9.15], [8.79, 8.42, 10.82], [7.55, 3.7, 10.87], [4.53, 6.31, 10.84], [9.77, 6.02, 10.95], [1.91, 6.34, 11.01], [8.79, 1.45, 11.01], [2.39, 3.88, 11.1], [11.29, 8.78, 11.15], [0.95, 0.95, 11.16], [5.03, 3.8, 11.2], [4.42, 9.77, 12.84], [7.74, 7.52, 12.89], [8.47, 5.0, 12.91], [4.28, 2.16, 13.06], [5.18, 7.33, 13.11], [1.73, 2.44, 13.11], [9.54, 2.73, 13.17], [1.89, 9.66, 13.31], [2.63, 7.14, 13.33], [5.94, 4.89, 13.39], [8.8, 1.11, 15.03], [2.49, 3.9, 15.09], [9.4, 5.87, 15.09], [1.06, 1.01, 15.14], [8.47, 8.32, 15.23], [5.02, 3.43, 15.23], [10.97, 8.66, 15.31], [5.85, 8.37, 15.37], [6.3, 1.2, 15.37], [1.56, 6.22, 15.43], [6.08, 4.79, 17.07], [9.31, 2.41, 17.12], [1.56, 2.56, 17.14], [2.85, 7.46, 17.29], [5.18, 0.0, 17.34], [8.64, 4.89, 17.34], [4.06, 2.31, 17.4], [5.35, 7.21, 17.54], [7.97, 7.36, 17.57], [11.19, 4.98, 17.62], [5.35, 3.55, 19.26], [10.97, 8.57, 19.32], [1.06, 1.4, 19.32], [6.3, 1.11, 19.38], [8.8, 1.45, 19.46], [1.89, 6.34, 19.46], [5.85, 8.76, 19.54], [7.88, 3.9, 19.6], [4.42, 5.87, 19.6], [8.47, 8.67, 19.66], [0.94, 4.88, 21.27], [4.28, 2.63, 21.34], [5.02, 0.12, 21.39], [7.73, 7.02, 21.51], [1.73, 2.44, 21.55], [5.18, 7.35, 21.56], [2.62, 7.63, 21.6], [8.8, 4.76, 21.76], [9.54, 2.26, 21.82], [5.92, 19.54, 21.85], [1.89, 5.99, 23.43], [5.88, 8.79, 23.59], [6.01, 1.04, 23.53], [4.5, 5.93, 23.58], [5.08, 3.49, 23.66], [8.41, 8.29, 23.74], [7.56, 3.84, 23.85], [2.45, 3.49, 23.8], [9.76, 6.07, 23.88], [8.56, 1.39, 24.02], [9.53, 9.87, 25.27], [2.4, 7.44, 25.35], [4.91, 7.43, 25.63], [10.02, 2.88, 25.56], [8.69, 4.91, 25.83], [12.03, 9.78, 25.76], [7.29, 6.84, 25.64], [1.99, 2.4, 25.98], [4.46, 2.5, 25.92], [7.71, 0.04, 26.01], [8.88, 15.81, 6.5], [13.19, 18.89, 6.89], [2.46, 10.85, 6.79], [11.31, 15.61, 6.89], [11.83, 13.15, 6.77], [5.09, 18.09, 6.69], [3.87, 13.44, 7.25], [9.28, 13.49, 7.15], [6.53, 16.14, 7.03], [4.93, 11.17, 6.92], [6.05, 19.42, 8.53], [9.32, 17.06, 8.64], [11.98, 17.28, 8.64], [6.29, 12.3, 8.81], [5.3, 14.67, 8.86], [12.05, 9.75, 8.9], [4.15, 16.98, 8.84], [8.77, 12.06, 9.11], [11.38, 12.22, 9.15], [4.23, 9.91, 9.15], [5.34, 18.2, 10.82], [4.09, 13.47, 10.87], [11.44, 16.08, 10.84], [6.32, 15.8, 10.95], [8.82, 16.12, 11.01], [5.33, 11.22, 11.01], [9.3, 13.65, 11.1], [7.84, 18.55, 11.15], [7.86, 10.72, 11.16], [11.94, 13.57, 11.2], [11.33, 19.54, 12.84], [4.28, 17.29, 12.89], [5.02, 14.77, 12.91], [11.19, 11.93, 13.06], [12.09, 17.1, 13.11], [8.64, 12.22, 13.11], [6.08, 12.5, 13.17], [8.8, 19.43, 13.31], [9.54, 16.91, 13.33], [12.85, 14.66, 13.39], [5.35, 10.88, 15.03], [9.4, 13.68, 15.09], [5.94, 15.64, 15.09], [7.97, 10.79, 15.14], [5.02, 18.09, 15.23], [11.93, 13.21, 15.23], [7.52, 18.43, 15.31], [12.76, 18.15, 15.37], [2.85, 10.98, 15.37], [8.47, 16.0, 15.43], [2.63, 14.56, 17.07], [5.85, 12.18, 17.12], [8.47, 12.33, 17.14], [9.76, 17.23, 17.29], [1.73, 9.77, 17.34], [5.18, 14.66, 17.34], [10.97, 12.09, 17.4], [12.26, 16.99, 17.54], [4.51, 17.13, 17.57], [7.74, 14.75, 17.62], [12.26, 13.32, 19.26], [7.52, 18.34, 19.32], [7.97, 11.17, 19.32], [2.85, 10.88, 19.38], [5.35, 11.22, 19.46], [8.8, 16.11, 19.46], [12.76, 18.53, 19.54], [4.42, 13.68, 19.6], [11.33, 15.64, 19.6], [5.02, 18.44, 19.66], [7.84, 14.66, 21.28], [11.18, 12.42, 21.36], [11.92, 9.9, 21.38], [4.28, 16.8, 21.53], [8.63, 12.22, 21.57], [12.1, 17.12, 21.57], [9.54, 17.4, 21.61], [5.33, 14.53, 21.78], [6.07, 12.03, 21.82], [9.37, 9.76, 21.85], [8.81, 15.76, 23.45], [12.82, 18.56, 23.59], [2.5, 10.79, 23.54], [11.42, 15.7, 23.6], [11.96, 13.24, 23.7], [4.99, 18.08, 23.75], [4.09, 13.62, 23.89], [9.33, 13.25, 23.84], [6.32, 15.83, 23.9], [5.06, 11.15, 24.03], [2.69, 0.14, 25.26], [9.35, 17.27, 25.32], [11.85, 17.22, 25.63], [6.52, 12.62, 25.57], [5.26, 14.68, 25.86], [5.19, 0.07, 25.77], [3.88, 16.64, 25.66], [8.85, 12.12, 26.02], [11.3, 12.2, 25.94], [4.16, 9.78, 25.97], [8.93, 6.0, 51.2], [8.16, 8.16, 49.62], [6.7, 6.42, 48.04], [8.16, 8.19, 44.88], [8.92, 6.02, 43.28], [6.7, 6.46, 41.69], [8.93, 6.02, 38.47], [8.16, 8.18, 36.87], [6.7, 6.44, 35.28], [8.2, 8.2, 32.13], [8.93, 6.05, 30.5], [6.72, 6.52, 28.95], [9.62, 9.9, 51.2], [8.85, 12.07, 49.62], [7.39, 10.33, 48.04], [8.85, 12.1, 44.88], [9.61, 9.93, 43.28], [7.39, 10.37, 41.69], [9.62, 9.92, 38.47], [8.85, 12.09, 36.87], [7.39, 10.35, 35.28], [8.85, 12.1, 32.1], [9.62, 9.95, 30.5], [7.37, 10.37, 28.95], [2.25, 7.3, 51.2], [11.85, 9.47, 49.62], [10.39, 7.72, 48.04], [11.84, 9.49, 44.88], [2.24, 7.32, 43.28], [10.38, 7.76, 41.69], [2.25, 7.32, 38.47], [11.85, 9.49, 36.87], [10.39, 7.75, 35.28], [11.84, 9.49, 32.09], [2.23, 7.34, 30.49], [10.38, 7.81, 28.89], [10.31, 13.81, 51.2], [9.54, 15.98, 49.62], [8.08, 14.24, 48.04], [9.54, 16.01, 44.88], [10.31, 13.84, 43.28], [8.08, 14.28, 41.69], [10.31, 13.83, 38.47], [9.54, 16.0, 36.87], [8.08, 14.26, 35.28], [9.56, 16.04, 32.17], [10.27, 13.9, 30.57], [8.04, 14.34, 28.98], [2.94, 11.21, 51.2], [12.54, 13.37, 49.62], [11.08, 11.63, 48.04], [12.53, 13.4, 44.88], [2.94, 11.23, 43.28], [11.07, 11.67, 41.69], [2.94, 11.23, 38.47], [12.54, 13.4, 36.87], [11.08, 11.66, 35.28], [12.52, 13.47, 32.17], [2.97, 11.3, 30.65], [11.13, 11.75, 29.01], [5.93, 8.6, 51.2], [5.17, 10.77, 49.62], [3.71, 9.03, 48.04], [5.16, 10.79, 44.88], [5.93, 8.63, 43.28], [3.7, 9.06, 41.69], [5.93, 8.62, 38.47], [5.17, 10.79, 36.87], [3.71, 9.05, 35.28], [5.2, 10.83, 32.18], [5.96, 8.67, 30.59], [3.75, 9.16, 28.98], [11.0, 17.72, 51.2], [6.78, 0.35, 49.62], [8.77, 18.15, 48.04], [6.78, 0.37, 44.88], [11.0, 17.75, 43.28], [8.77, 18.18, 41.69], [11.0, 17.74, 38.47], [6.78, 0.37, 36.87], [8.77, 18.17, 35.28], [6.78, 0.42, 32.04], [10.96, 17.75, 30.45], [8.71, 18.15, 29.0], [3.63, 15.12, 51.2], [13.23, 17.28, 49.62], [11.77, 15.54, 48.04], [13.23, 17.31, 44.88], [3.63, 15.14, 43.28], [11.76, 15.58, 41.69], [3.63, 15.14, 38.47], [13.23, 17.31, 36.87], [11.77, 15.56, 35.28], [13.14, 17.35, 32.09], [3.59, 15.15, 30.5], [11.75, 15.56, 28.93], [6.62, 12.51, 51.2], [5.86, 14.68, 49.62], [4.4, 12.93, 48.04], [5.85, 14.7, 44.88], [6.62, 12.54, 43.28], [4.39, 12.97, 41.69], [6.62, 12.53, 38.47], [5.86, 14.7, 36.87], [4.4, 12.96, 35.28], [5.79, 14.72, 32.12], [6.62, 12.56, 30.53], [4.38, 12.95, 28.97], [8.24, 2.09, 51.2], [7.47, 4.25, 49.62], [6.01, 2.51, 48.04], [7.47, 4.28, 44.88], [8.23, 2.11, 43.28], [6.01, 2.55, 41.69], [8.24, 2.11, 38.47], [7.47, 4.28, 36.87], [6.01, 2.53, 35.28], [7.42, 4.3, 32.06], [8.22, 2.17, 30.48], [5.9, 2.62, 28.84], [4.32, 19.03, 51.2], [10.46, 1.65, 49.62], [12.46, 19.45, 48.04], [10.46, 1.67, 44.88], [4.32, 19.05, 43.28], [12.46, 19.49, 41.69], [4.32, 19.05, 38.47], [10.46, 1.67, 36.87], [12.46, 19.47, 35.28], [10.4, 1.68, 32.15], [4.35, 19.06, 30.69], [8.89, 0.05, 28.79], [7.32, 16.42, 51.2], [6.55, 18.59, 49.62], [5.09, 16.84, 48.04], [6.55, 18.61, 44.88], [7.31, 16.44, 43.28], [5.08, 16.88, 41.69], [7.32, 16.44, 38.47], [6.55, 18.61, 36.87], [5.09, 16.87, 35.28], [6.59, 18.58, 32.23], [7.29, 16.44, 30.61], [5.01, 16.98, 28.98], [1.56, 3.39, 51.2], [11.15, 5.56, 49.62], [9.7, 3.81, 48.04], [11.15, 5.58, 44.88], [1.55, 3.42, 43.28], [9.69, 3.85, 41.69], [1.56, 3.41, 38.47], [11.15, 5.58, 36.87], [9.7, 3.84, 35.28], [11.14, 5.63, 32.11], [1.55, 3.43, 30.57], [9.74, 3.85, 28.99], [4.55, 0.78, 51.2], [3.78, 2.95, 49.62], [2.32, 1.21, 48.04], [3.78, 2.98, 44.88], [4.55, 0.81, 43.28], [2.32, 1.25, 41.69], [4.55, 0.8, 38.47], [3.78, 2.97, 36.87], [2.32, 1.23, 35.28], [3.79, 3.03, 32.11], [4.52, 0.81, 30.57], [2.29, 1.18, 29.1], [5.24, 4.69, 51.2], [4.47, 6.86, 49.62], [3.02, 5.12, 48.04], [4.47, 6.89, 44.88], [5.24, 4.72, 43.28], [3.01, 5.16, 41.69], [5.24, 4.71, 38.47], [4.47, 6.88, 36.87], [3.02, 5.14, 35.28], [4.45, 6.92, 32.09], [5.2, 4.78, 30.47], [2.97, 5.21, 28.9]], "largest_force_eV_per_A": 0.025}, "run_times": ["structure search with the learned potential PET-MAD and D3 (380 atoms): 715 s on 16 vCPUs (Intel Xeon).", "r²SCAN+rVV10 potentials and edges of a bulk crystal in our DFT code, 2 runs (6 to 40 atoms): 5 to 16 s each on 16 vCPUs (AMD EPYC, Intel Xeon).", "HSE06 band edges of a bulk crystal in our DFT code, 2 runs (6 to 40 atoms): 9 to 53 s each on 16 vCPUs (AMD EPYC, Intel Xeon).", "r²SCAN+rVV10 relaxation of a slab in our DFT code, 2 runs (380 atoms): 1,161 to 1,365 s each on 60 vCPUs (Intel Xeon).", "r²SCAN+rVV10 single point of a slab in our DFT code, 2 runs (380 atoms): 383 to 455 s each on 60 vCPUs (Intel Xeon).", "r²SCAN+rVV10 relaxation of a slab in our DFT code, 3 runs (180 to 200 atoms): 160 to 449 s each on 16 vCPUs (AMD EPYC, Intel Xeon).", "r²SCAN+rVV10 single point of a slab in our DFT code, 3 runs (180 to 200 atoms): 171 to 290 s each on 16 vCPUs (AMD EPYC, Intel Xeon)."]}